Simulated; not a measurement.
{"material": "Pm-3m TmIn₃(111) on R3m MoS₂(0001)", "family": "metals on semiconductors and insulators", "design": {"substrate": "MoS2 R3m", "film": "TmIn3", "fit": 1}, "method": "One abrupt interface between two stoichiometric slabs in vacuum, at 0 K, with the film strained to the substrate. Indices are on the axes of each space group's standard setting. Each crystal was relaxed beforehand in r²SCAN+rVV10 in VASP. The learned potential PET-MAD ranked its faces and endings, and with D3 chose the arrangement, and but for magnetic metals and some other magnets set the film's thinning and inner displacements and each slab's far face, which DFT holds as they are. r²SCAN+rVV10 in our DFT code (PAW, 480 eV, dipole correction) relaxed up to 6 Å on each side of the interface, and the same atoms of each slab alone, for up to three pairs of endings. The values are those of the pair with the highest work of separation less the cost of its two cuts, which is the potential's less what the bare slabs gain in DFT. Band edges are those of the unstrained bulk crystals in HSE06, plus any spin–orbit shift from r²SCAN in VASP, lined up by the atoms' potentials in each slab's middle, and followed to the interface along any field there.", "check_against_measurements": {"summary": "The barriers were compared with published measurements on 249 pairs, whatever face was measured and with a pair's two barriers related by its measured gap, and were 0.45 eV off for electrons and 0.53 for holes (root mean square), with the largest misses on wide gaps. Their differences between two substrates under one metal beat predicting none, though for electrons only narrowly without the gaps of over 5 eV, but those between two metals on one substrate didn't: they were 0.44 eV off against 0.38, though 70% of those measured at 0.2 eV or more had the right sign. The works were compared with those of 62 pairs, mostly from liquid drops on ceramics or glass and then raised by 28% (the median by which the solid metals' calculated surface energies exceed their liquids' measured surface tensions), and were 0.76 J/m² too high on average, most of all on nitrides, SiC and diamond, and their differences were worse than predicting none (1.04 against 0.54 J/m²). The dipole is unchecked. Where two metals' barriers were calculated to differ by 0.65 eV or more, the measured difference was typically a third of that, so a ranking of metals is the calculation's, and may not hold in real contacts. The 25 electron barriers that were calculated at 0.6 eV or less, with 1.5 eV or more for holes, were 0.5 eV too low on average. About a fifth of the library was added after this comparison: most of its magnets, ordered alloys and semimetals, every crystal of over 24 atoms, and those with Pr, Nd or a noble gas. Eleven electron barriers with those metals, seven of them Cr's, were then 0.77 eV off, or 0.43 without Cr on BN, which was 2.2 eV too low. Three more were stopped unfinished.", "properties": {"electron barrier": {"bar": "missed, with an error in a change of substrate of 0.63 eV, against a bar of 0.40 and 1.31 for predicting no change", "least_change_taken_as_resolved": "0.65 eV"}, "hole barrier": {"bar": "missed, with an error in a change of substrate of 0.80 eV, against a bar of 0.40 and 1.71 for predicting no change", "least_change_taken_as_resolved": "0.8 eV"}}, "failed": {"a barrier's change between two metals on one substrate": "an error of 0.44 eV, against a bar of 0.40 and 0.38 for predicting no change", "work of separation": "an error in a change of 1.04 J/m², against a bar of 0.45 and 0.54 for predicting no change"}}, "known_limit": "Against measurements of liquid metals on crystals with a gap, this method's works of separation did worse than predicting no change. They are those of ideal, clean faces, and can be many times the measured ones, above all on diamond, SiC and nitrides. Where our DFT code holds a lanthanide's 4f shell in the core, it uses pslibrary's PAW files with an added f projector. That projector was set by agreement with VASP, so a repeat in VASP isn't wholly independent. Our DFT code often warns that a k-mesh, which is shifted off Γ, lacks the crystal's symmetry. For 107 bulk crystals with that warning, the HSE06 gaps were within 0.1 eV of VASP's. Its effect on the slabs is untested.", "warnings": ["The 4f electrons of Tm are held in the core, as for a trivalent atom, by pslibrary's PAW files with an added f projector that was set by agreement with VASP.", "Nothing tests how far the two crystals would react in time, or whether this interface could be grown. Other faces, endings or oxygen contents can give very different values."], "substrate": {"formula": "MoS2", "space_group": "R3m", "lattice_lengths_A": [3.178, 3.178, 18.608], "face": "(0001)", "cells_in_the_ending": 1, "outer_planes_before_relaxing": "S, Mo at 1.6 Å", "on_the_relaxed_bare_face": "each element's outermost atom lies at a depth of 0.0 Å for S and 1.6 Å for Mo", "hse06_gap_eV": 1.41, "r2scan_rvv10_gap_without_spin_orbit_coupling_eV": 1.02, "spin_orbit_coupling_included": true, "bare_ionisation_energy_eV": 5.74, "bare_electron_affinity_eV": 4.33}, "film": {"formula": "TmIn3", "space_group": "Pm-3m", "lattice_lengths_A": [4.554, 4.554, 4.554], "face": "(111)", "cells_in_the_ending": 1, "outer_planes_before_relaxing": "TmIn₃, TmIn₃ at 2.6 Å", "on_the_relaxed_bare_face": "each element's outermost atom lies at a depth of 0.0 Å for In and 0.3 Å for Tm", "note": "The lattice lengths are the unstrained crystal's, and the bare levels the strained film's.", "bare_work_function_eV": 4.14}, "fit": "1 cell of TmIn₃(111) on 4 of MoS₂(0001), with [01-1] along [1-210], in 35.0 Å² and 68 atoms; the film is strained by −1.3% and −1.3% in the plane and +1.0% along its normal", "values": {"electron_barrier_eV": 0.37, "hole_barrier_eV": 1.04, "work_of_separation_J_per_m2": 0.65, "shortest_distance_across_A": 2.87, "interface_dipole_eV": -0.55}, "standard_errors": {}, "definitions": {"electron_barrier_eV": "The substrate's conduction edge less the Fermi level.", "hole_barrier_eV": "The Fermi level less the substrate's valence edge.", "work_of_separation_J_per_m2": "The energy to part the interface into two relaxed slabs, with the film still strained.", "shortest_distance_across_A": "The shortest distance between an atom of the substrate and one of the film.", "interface_dipole_eV": "How far joining raises the film's levels against the substrate's, from where a common vacuum level puts them."}, "search": ["the learned potential PET-MAD, with D3's dispersion, relaxed 32 placings, and has a work of separation of 0.82 J/m² for this one", "MoS₂ ends, before relaxing and in one cell of its face, in S, Mo at 1.6 Å", "TmIn₃ ends, before relaxing and in one cell of its face, in TmIn₃, TmIn₃ at 2.6 Å", "the potential has no spin, and was given Y in place of Tm"], "other_endings": [], "bonding": "shortest distance across 2.87 Å (In–S, the film's atom first); contacts within 1.17 times their covalent radii and 0.7 Å of both atoms' shortest: In–S 8.6 per nm² at 2.87 Å, Tm–S 2.9 per nm² at 2.95 Å", "structure": {"cell_A": [[6.355, 0.0, 0.0], [-3.178, 5.504, 0.0], [0.0, 0.0, 50.4]], "symbols": "S Mo S S Mo S S Mo S S Mo S S Mo S S Mo S S Mo S S Mo S S Mo S S Mo S S Mo S S Mo S S Mo S S Mo S S Mo S S Mo S Tm In In In Tm In In In Tm In In In Tm In In In Tm In In In", "substrate_atoms": 48, "positions_from_the_learned_potential_A": [[1.59, 0.93, 7.5], [1.59, 2.76, 9.06], [1.59, 0.93, 10.61], [-0.0, 0.0, 13.65], [-0.0, 1.83, 15.2], [0.0, 0.0, 16.75], [-0.0, 1.83, 19.85], [1.59, 0.92, 21.4], [0.0, 1.83, 22.96], [1.59, 0.9, 25.96], [1.59, 2.74, 27.51], [1.6, 0.91, 29.05], [-0.0, 3.68, 7.5], [3.18, 0.01, 9.06], [-0.0, 3.68, 10.61], [4.77, 2.75, 13.65], [-1.59, 4.59, 15.2], [-1.59, 2.75, 16.75], [-1.59, 4.59, 19.85], [-0.0, 3.67, 21.4], [-1.59, 4.59, 22.96], [0.0, 3.66, 25.95], [0.03, 5.5, 27.53], [0.01, 3.65, 29.05], [4.76, 0.93, 7.5], [-1.59, 2.76, 9.06], [4.76, 0.93, 10.61], [3.18, 0.0, 13.65], [3.18, 1.83, 15.2], [3.18, 0.0, 16.75], [3.18, 1.83, 19.85], [4.77, 0.92, 21.4], [3.18, 1.83, 22.96], [4.77, 0.9, 25.95], [4.77, 2.72, 27.52], [4.77, 0.91, 29.14], [3.18, 3.68, 7.5], [-0.0, 0.01, 9.06], [3.18, 3.68, 10.61], [1.59, 2.75, 13.65], [1.59, 4.59, 15.2], [1.59, 2.75, 16.75], [1.59, 4.59, 19.85], [3.18, 3.67, 21.4], [1.59, 4.59, 22.96], [3.19, 3.66, 25.96], [3.16, 5.5, 27.53], [3.18, 3.65, 29.05], [1.59, 2.79, 42.67], [-1.59, 2.8, 42.9], [3.17, 0.04, 42.9], [0.02, 0.04, 42.9], [4.77, 0.96, 40.01], [1.59, 0.94, 40.11], [3.19, 3.72, 40.11], [-0.02, 3.72, 40.11], [-1.59, 4.63, 37.4], [1.59, 4.63, 37.4], [0.0, 1.88, 37.4], [3.18, 1.88, 37.4], [1.59, 2.79, 34.68], [-1.59, 2.81, 34.73], [3.17, 0.04, 34.73], [0.0, 0.04, 34.74], [4.77, 0.96, 32.13], [1.59, 0.9, 31.94], [3.22, 3.74, 31.94], [-0.05, 3.74, 31.93]], "relaxed_positions_A": [[1.59, 0.93, 7.5], [1.59, 2.76, 9.06], [1.59, 0.93, 10.61], [0.0, 0.0, 13.65], [0.0, 1.83, 15.2], [0.0, 0.0, 16.75], [0.0, 1.83, 19.85], [1.59, 0.92, 21.4], [0.0, 1.83, 22.96], [1.59, 0.92, 26.02], [1.59, 2.76, 27.57], [1.59, 0.93, 29.12], [-0.0, 3.68, 7.5], [3.18, 0.01, 9.06], [-0.0, 3.68, 10.61], [4.77, 2.75, 13.65], [-1.59, 4.59, 15.2], [-1.59, 2.75, 16.75], [-1.59, 4.59, 19.85], [0.0, 3.67, 21.4], [-1.59, 4.59, 22.96], [-0.01, 3.68, 26.02], [-0.01, 5.51, 27.59], [0.0, 3.68, 29.12], [4.76, 0.93, 7.5], [-1.59, 2.76, 9.06], [4.76, 0.93, 10.61], [3.18, 0.0, 13.65], [3.18, 1.83, 15.2], [3.18, 0.0, 16.75], [3.18, 1.83, 19.85], [4.77, 0.92, 21.4], [3.18, 1.83, 22.96], [4.76, 0.93, 26.05], [4.76, 2.77, 27.59], [4.76, 0.93, 29.22], [3.18, 3.68, 7.5], [-0.0, 0.01, 9.06], [3.18, 3.68, 10.61], [1.59, 2.75, 13.65], [1.59, 4.59, 15.2], [1.59, 2.75, 16.75], [1.59, 4.59, 19.85], [3.18, 3.67, 21.4], [1.59, 4.59, 22.96], [3.18, 3.68, 26.02], [3.18, 5.51, 27.58], [3.17, 3.68, 29.12], [1.6, 2.77, 42.67], [-1.58, 2.78, 42.9], [3.18, 0.02, 42.9], [0.03, 0.01, 42.9], [4.78, 0.94, 40.02], [1.6, 0.91, 40.11], [3.21, 3.7, 40.11], [-0.01, 3.7, 40.11], [-1.58, 4.61, 37.4], [1.6, 4.61, 37.4], [0.01, 1.86, 37.4], [3.19, 1.86, 37.4], [1.59, 2.78, 34.72], [-1.59, 2.79, 34.76], [3.17, 0.02, 34.76], [0.01, 0.02, 34.77], [4.76, 0.94, 32.17], [1.57, 0.89, 31.99], [3.21, 3.73, 31.99], [-0.03, 3.71, 31.99]], "largest_force_eV_per_A": 0.029}, "run_times": ["structure search with the learned potential PET-MAD and D3 (68 atoms): 88 s on 16 vCPUs (Intel Xeon).", "r²SCAN+rVV10 potentials and edges of a bulk crystal in our DFT code (3 atoms): 9 s on 16 vCPUs (AMD EPYC).", "HSE06 band edges of a bulk crystal in our DFT code (3 atoms): 17 s on 16 vCPUs (AMD EPYC).", "r²SCAN+rVV10 relaxation of a slab in our DFT code, 3 runs (20 to 68 atoms): 27 to 263 s each on 16 vCPUs (AMD EPYC).", "r²SCAN+rVV10 single point of a slab in our DFT code, 3 runs (20 to 68 atoms): 16 to 90 s each on 16 vCPUs (AMD EPYC, Intel Xeon)."]}